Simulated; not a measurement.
{"material": "I4/mmm Cs₂HgO₂(001) on P6₃/mmc MoTe₂(0001)", "family": "junctions of semiconductors and insulators", "design": {"substrate": "MoTe2", "film": "Cs2HgO2", "fit": 1}, "method": "One abrupt interface between two stoichiometric slabs in vacuum, at 0 K, with the film strained to the substrate. Indices are on the axes of each space group's standard setting. Each crystal was relaxed beforehand in r²SCAN+rVV10 in VASP. The learned potential PET-MAD ranked its faces and endings, and with D3 chose the arrangement, and but for magnetic metals and some other magnets set the film's thinning and inner displacements and each slab's far face, which DFT holds as they are. r²SCAN+rVV10 in our DFT code (PAW, 480 eV, dipole correction) relaxed up to 6 Å on each side of the interface, and the same atoms of each slab alone, for up to three pairs of endings. The values are those of the pair with the highest work of separation less the cost of its two cuts, which is the potential's less what the bare slabs gain in DFT. Band edges are those of the unstrained bulk crystals in HSE06, plus any spin–orbit shift from r²SCAN in VASP, lined up by the atoms' potentials in each slab's middle, and followed to the interface along any field there.", "check_against_measurements": {"summary": "The valence offsets were compared with published measurements on 103 pairs, whatever face was measured, and the conduction offsets on 40, many of them derived from measured gaps. They were 0.91 and 0.93 eV off (root mean square). Half of the valence offsets were within 0.38 eV, but 19 missed by over 1 eV, and the worst by 3.9 eV. Sorted afterwards, those with a face that is said to be made neutral by a partly filled plane, or with a warning of a field, did no better than predicting no change, and those with a gap of over 6 eV were about 1.2 eV off. The work and the dipole are unchecked. About a fifth of the library was added after this comparison: most of its magnets, ordered alloys and semimetals, every crystal of over 24 atoms, and those with Pr, Nd or a noble gas.", "properties": {"valence offset": {"bar": "missed, with a mean error in a change of 0.92 eV, against a bar of 0.35 and 1.76 for predicting no change", "least_change_taken_as_resolved": "0.95 eV"}, "conduction offset": {"bar": "missed, with a mean error in a change of 0.70 eV, against a bar of 0.35 and 1.42 for predicting no change", "least_change_taken_as_resolved": "0.95 eV"}}}, "known_limit": "Our DFT code often warns that a k-mesh, which is shifted off Γ, lacks the crystal's symmetry. For 107 bulk crystals with that warning, the HSE06 gaps were within 0.1 eV of VASP's. Its effect on the slabs is untested.", "warnings": ["Nothing tests how far the two crystals would react in time, or whether this interface could be grown. Other faces, endings or oxygen contents can give very different values."], "substrate": {"formula": "MoTe2", "space_group": "P6_3/mmc", "lattice_lengths_A": [3.546, 3.546, 14.239], "face": "(0001)", "cells_in_the_ending": 1, "outer_planes_before_relaxing": "Te, Mo at 1.8 Å", "on_the_relaxed_bare_face": "each element's outermost atom lies at a depth of 0.0 Å for Te and 1.8 Å for Mo", "hse06_gap_eV": 1.21, "r2scan_rvv10_gap_without_spin_orbit_coupling_eV": 0.9, "spin_orbit_coupling_included": true, "bare_ionisation_energy_eV": 5.14, "bare_electron_affinity_eV": 3.93}, "film": {"formula": "Cs2HgO2", "space_group": "I4/mmm", "lattice_lengths_A": [4.358, 4.358, 14.579], "face": "(001)", "cells_in_the_ending": 1, "outer_planes_before_relaxing": "Cs, O at 0.4 Å, Hg at 2.4 Å", "on_the_relaxed_bare_face": "each element's outermost atom lies at a depth of 0.0 Å for Cs, 0.6 Å for O and 2.5 Å for Hg", "note": "The lattice lengths are the unstrained crystal's, and the bare levels the strained film's.", "hse06_gap_eV": 3.41, "r2scan_rvv10_gap_without_spin_orbit_coupling_eV": 2.44, "spin_orbit_coupling_included": true, "bare_ionisation_energy_eV": 3.32, "bare_electron_affinity_eV": -0.09}, "fit": "3 cells of Cs₂HgO₂(001) on 5 of MoTe₂(0001), with [1-10] along [1-100], in 54.4 Å² and 105 atoms; the film is strained by −0.3% and −4.1% in the plane and +2.1% along its normal", "values": {"valence_offset_eV": 0.2, "conduction_offset_eV": 2.4, "work_of_separation_J_per_m2": 0.25, "shortest_distance_across_A": 3.99, "interface_dipole_eV": -1.63, "alignment": "staggered (type II), with the lower conduction edge in MoTe₂ and the higher valence edge in Cs₂HgO₂"}, "standard_errors": {}, "definitions": {"valence_offset_eV": "The film's valence edge less the substrate's.", "conduction_offset_eV": "The film's conduction edge less the substrate's.", "work_of_separation_J_per_m2": "The energy to part the interface into two relaxed slabs, with the film still strained.", "shortest_distance_across_A": "The shortest distance between an atom of the substrate and one of the film.", "interface_dipole_eV": "How far joining raises the film's levels against the substrate's, from where a common vacuum level puts them."}, "search": ["the learned potential PET-MAD, with D3's dispersion, relaxed 32 placings, and has a work of separation of 0.34 J/m² for this one", "MoTe₂ ends, before relaxing and in one cell of its face, in Te, Mo at 1.8 Å", "Cs₂HgO₂ ends, before relaxing and in one cell of its face, in Cs, O at 0.4 Å, Hg at 2.4 Å"], "other_endings": [], "bonding": "shortest distance across 3.99 Å (Cs–Te, the film's atom first); contacts within 1.17 times their covalent radii and 0.7 Å of both atoms' shortest: Cs–Te 12.9 per nm² at 3.99–4.31 Å", "structure": {"cell_A": [[0.0, 6.142, 0.0], [-8.865, -3.071, 0.0], [0.0, 0.0, 64.0]], "symbols": "Te Mo Te Te Mo Te Te Mo Te Te Mo Te Te Mo Te Te Mo Te Te Mo Te Te Mo Te Te Mo Te Te Mo Te Te Mo Te Te Mo Te Te Mo Te Te Mo Te Te Mo Te Te Mo Te Te Mo Te Te Mo Te Te Mo Te Te Mo Te Cs O Hg O Cs Cs O Hg O Cs Cs O Hg O Cs Cs O Hg O Cs Cs O Hg O Cs Cs O Hg O Cs Cs O Hg O Cs Cs O Hg O Cs Cs O Hg O Cs", "substrate_atoms": 60, "positions_from_the_learned_potential_A": [[-5.32, 1.02, 7.73], [-7.1, 2.05, 9.52], [-5.32, 1.02, 11.31], [-7.09, 2.05, 14.79], [-5.32, 1.02, 16.58], [-7.09, 2.05, 18.38], [-5.32, 1.02, 21.91], [-7.09, 2.05, 23.7], [-5.32, 1.02, 25.5], [-7.08, 2.05, 28.99], [-5.31, 1.02, 30.79], [-7.08, 2.04, 32.57], [-1.78, 1.02, 7.73], [-3.55, 2.05, 9.52], [-1.78, 1.02, 11.31], [-3.55, 2.05, 14.79], [-1.77, 1.02, 16.58], [-3.55, 2.05, 18.38], [-1.77, 1.02, 21.91], [-3.55, 2.05, 23.7], [-1.77, 1.02, 25.5], [-3.54, 2.05, 28.99], [-1.76, 1.03, 30.78], [-3.53, 2.04, 32.57], [-3.55, 4.09, 7.73], [-5.33, -1.02, 9.52], [-3.55, 4.09, 11.31], [-5.32, -1.02, 14.79], [-3.55, 4.09, 16.58], [-5.32, -1.02, 18.38], [-3.55, 4.09, 21.91], [-5.32, -1.02, 23.7], [-3.55, 4.09, 25.5], [-5.31, -1.02, 28.99], [-3.53, 4.09, 30.78], [-5.31, -1.03, 32.56], [-7.1, -2.05, 7.73], [-0.01, 2.05, 9.52], [-7.1, -2.05, 11.31], [0.0, 2.05, 14.79], [-7.09, -2.05, 16.58], [0.0, 2.05, 18.38], [-7.09, -2.05, 21.91], [0.0, 2.05, 23.7], [-7.09, -2.05, 25.5], [-8.85, -1.02, 28.99], [-7.08, -2.05, 30.78], [-8.86, -1.02, 32.56], [-0.0, 4.09, 7.73], [-1.78, 5.12, 9.52], [-0.01, 4.09, 11.31], [-1.77, 5.12, 14.79], [0.0, 4.09, 16.58], [-1.77, 5.12, 18.38], [0.0, 4.09, 21.91], [-1.77, 5.12, 23.7], [0.0, 4.09, 25.5], [-1.76, 5.12, 28.99], [-8.85, 1.03, 30.78], [-1.76, 5.13, 32.56], [-8.26, -2.52, 56.27], [-8.26, 0.55, 55.64], [-8.27, 0.55, 53.67], [-8.27, 0.55, 51.7], [-8.27, -2.52, 51.21], [-8.27, 0.55, 48.72], [-8.27, -2.53, 48.23], [-8.27, -2.53, 46.24], [-8.27, -2.53, 44.26], [-8.27, 0.55, 43.76], [-8.27, -2.52, 41.28], [-8.27, 0.54, 40.81], [-8.27, 0.55, 38.83], [-8.26, 0.56, 36.89], [-8.26, -2.52, 36.19], [-5.31, 0.55, 56.27], [-5.31, 3.62, 55.64], [-5.31, 3.62, 53.67], [-5.31, 3.62, 51.7], [-5.31, 0.55, 51.21], [-5.31, 3.62, 48.72], [-5.31, 0.54, 48.23], [-5.31, 0.55, 46.24], [-5.31, 0.55, 44.26], [-5.31, 3.62, 43.76], [-5.31, 0.55, 41.28], [-5.32, 3.62, 40.81], [-5.31, 3.63, 38.84], [-5.31, 3.64, 36.89], [-5.31, 0.58, 36.19], [-2.35, 3.62, 56.27], [-2.35, 0.55, 55.64], [-2.36, 0.55, 53.67], [-2.36, 0.55, 51.7], [-2.36, 3.62, 51.21], [-2.36, 0.55, 48.72], [-2.36, 3.62, 48.23], [-2.36, 3.62, 46.24], [-2.36, 3.62, 44.26], [-2.36, 0.55, 43.76], [-2.36, 3.62, 41.28], [-2.36, 0.54, 40.81], [-2.36, 0.55, 38.83], [-2.35, 0.56, 36.89], [-2.36, 3.63, 36.19]], "relaxed_positions_A": [[-5.32, 1.02, 7.73], [-7.1, 2.05, 9.52], [-5.32, 1.02, 11.31], [-7.09, 2.05, 14.79], [-5.32, 1.02, 16.58], [-7.09, 2.05, 18.38], [-5.32, 1.02, 21.91], [-7.09, 2.05, 23.7], [-5.32, 1.02, 25.5], [-7.08, 2.05, 28.99], [-5.31, 1.02, 30.79], [-7.08, 2.04, 32.58], [-1.78, 1.02, 7.73], [-3.55, 2.05, 9.52], [-1.78, 1.02, 11.31], [-3.55, 2.05, 14.79], [-1.77, 1.02, 16.58], [-3.55, 2.05, 18.38], [-1.77, 1.02, 21.91], [-3.55, 2.05, 23.7], [-1.77, 1.02, 25.5], [-3.54, 2.05, 28.99], [-1.76, 1.03, 30.78], [-3.53, 2.04, 32.58], [-3.55, 4.09, 7.73], [-5.33, -1.02, 9.52], [-3.55, 4.09, 11.31], [-5.32, -1.02, 14.79], [-3.55, 4.09, 16.58], [-5.32, -1.02, 18.38], [-3.55, 4.09, 21.91], [-5.32, -1.02, 23.7], [-3.55, 4.09, 25.5], [-5.31, -1.03, 28.99], [-3.53, 4.09, 30.79], [-5.31, -1.03, 32.57], [-7.1, -2.05, 7.73], [-0.01, 2.05, 9.52], [-7.1, -2.05, 11.31], [0.0, 2.05, 14.79], [-7.09, -2.05, 16.58], [0.0, 2.05, 18.38], [-7.09, -2.05, 21.91], [0.0, 2.05, 23.7], [-7.09, -2.05, 25.5], [-8.85, -1.02, 28.99], [-7.08, -2.05, 30.79], [-8.86, -1.02, 32.57], [-0.0, 4.09, 7.73], [-1.78, 5.12, 9.52], [-0.01, 4.09, 11.31], [-1.77, 5.12, 14.79], [0.0, 4.09, 16.58], [-1.77, 5.12, 18.38], [0.0, 4.09, 21.91], [-1.77, 5.12, 23.7], [0.0, 4.09, 25.5], [-1.76, 5.12, 28.99], [-8.85, 1.03, 30.78], [-1.76, 5.13, 32.57], [-8.26, -2.52, 56.25], [-8.26, 0.55, 55.62], [-8.27, 0.55, 53.65], [-8.27, 0.55, 51.68], [-8.27, -2.52, 51.19], [-8.27, 0.55, 48.7], [-8.27, -2.53, 48.21], [-8.27, -2.52, 46.22], [-8.27, -2.52, 44.24], [-8.27, 0.55, 43.75], [-8.27, -2.52, 41.26], [-8.27, 0.55, 40.79], [-8.27, 0.55, 38.82], [-8.26, 0.55, 36.86], [-8.26, -2.53, 36.23], [-5.31, 0.55, 56.25], [-5.31, 3.62, 55.62], [-5.31, 3.62, 53.65], [-5.31, 3.62, 51.68], [-5.31, 0.55, 51.19], [-5.31, 3.62, 48.7], [-5.32, 0.55, 48.21], [-5.32, 0.55, 46.22], [-5.31, 0.55, 44.24], [-5.31, 3.62, 43.75], [-5.31, 0.55, 41.26], [-5.31, 3.62, 40.79], [-5.31, 3.63, 38.82], [-5.31, 3.64, 36.87], [-5.31, 0.58, 36.22], [-2.35, 3.62, 56.25], [-2.35, 0.55, 55.62], [-2.36, 0.55, 53.65], [-2.36, 0.55, 51.68], [-2.36, 3.62, 51.19], [-2.36, 0.55, 48.7], [-2.36, 3.62, 48.21], [-2.36, 3.62, 46.22], [-2.36, 3.62, 44.24], [-2.36, 0.55, 43.75], [-2.36, 3.62, 41.26], [-2.36, 0.55, 40.79], [-2.36, 0.55, 38.82], [-2.35, 0.55, 36.86], [-2.36, 3.62, 36.23]], "largest_force_eV_per_A": 0.014}, "run_times": ["structure search with the learned potential PET-MAD and D3 (105 atoms): 95 s on 16 vCPUs (Intel Xeon).", "r²SCAN+rVV10 potentials and edges of a bulk crystal in our DFT code, 2 runs (5 to 6 atoms): 4 to 7 s each on 16 vCPUs (AMD EPYC).", "HSE06 band edges of a bulk crystal in our DFT code, 2 runs (5 to 6 atoms): 11 to 31 s each on 16 vCPUs (AMD EPYC, Intel Xeon).", "r²SCAN+rVV10 relaxation of a slab in our DFT code, 3 runs (45 to 105 atoms): 41 to 440 s each on 16 vCPUs (AMD EPYC).", "r²SCAN+rVV10 single point of a slab in our DFT code, 3 runs (45 to 105 atoms): 30 to 458 s each on 16 vCPUs (AMD EPYC)."]}